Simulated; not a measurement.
{"property": "how strain changes a point defect's energies", "host": "3C-SiC", "formula": "SiC", "defect": "S on a site of C", "symbol": "S_C", "method": "Plane-wave PAW DFT, in a supercell of 256 sites with one k-point away from Γ, Gaussian smearing of 0.01 eV and no symmetry, at 0 K and without vibrations, dispersion or spin–orbit coupling. Each charge starts from its own lowest site, structure and spin, which a search of many sites, rebonded shapes and random moves had found in r²SCAN and HSE06, without strain and with an older build. HSE06 relaxed the atoms to 0.005 eV/Å without strain, and to 0.01 at each strain of the series. DD-r²SCAN and r²SCAN each moved the atoms again, without strain. Each method has its own lattice and elastic constants, and its cutoff's middle is 390 eV in HSE06, 450 eV in DD-r²SCAN and 450 eV in r²SCAN. DD-r²SCAN is a dielectric-dependent global hybrid on r²SCAN, whose 15.3% of exact exchange is the inverse of r²SCAN's optical permittivity. G₀W₀ gives only the slope of the host's gap, on r²SCAN's orbitals and lattice and among 6×6×6 k-points. Each relaxed cell was searched for lower electronic states. A strained one starts from the unstrained structure and magnetic order, so another form may come lower under strain. Dipoles come from the stress less the perfect supercell's, averaged over the defect's own symmetry. Charged formation energies have Kumagai and Oba's correction, with r²SCAN's static permittivity and its slope in the strain. Their dipoles take the band edge's own slope, in place of the program's estimated offset.", "known_error": "Against measurements, and as a share of their mean size, HSE06 missed the volumes of 12 dopants in Si, Ge, GaAs and diamond by 20% on average, the pressure shifts of 16 levels in Si, Ge, GaAs and InP by 19%, and the traceless dipoles of 6 defects in Si and diamond by 26%, with every clear sign right. Most of those levels' shifts are largely the band's own. No other host was checked, and so no oxide or nitride.", "definitions": "Strain and stress are positive in tension. The conventional cell's a lies along x and its b in the plane of x and y, and tensors are listed as xx, yy, zz, yz, xz and xy. The elastic dipole is minus the formation energy's slope in the strain, with the atoms' chemical potentials fixed. The relaxation volume is that energy's slope in the pressure, where 1 Å³ is 6.24 meV/GPa. It's the crystal's change of volume at a fixed number of sites. An atom's listed neighbours are only its nearest, and may leave out bonds that are over about a tenth longer. A charged defect's values depend on where its electrons go, and have the Fermi level tied to the valence band's top unless they name the conduction band. Where a strain splits either edge, dipoles and slopes take its mean, while the series takes the highest valence state and the lowest conduction one. Under biaxial strain the crystal is a film on the named plane with a free face, and under uniaxial stress a bar along the named direction with free sides, both by linear elasticity.", "notes": [], "host_crystal": {"space_group": "F-43m", "a_b_c_Å": {"HSE06": [4.349, 4.349, 4.349], "DD-r²SCAN": [4.344, 4.344, 4.344], "r²SCAN": [4.357, 4.357, 4.357]}, "volume_per_atom_Å3": {"HSE06": 10.28, "DD-r²SCAN": 10.25, "r²SCAN": 10.34}, "bulk_modulus_GPa": {"HSE06": 232, "DD-r²SCAN": 235, "r²SCAN": 226}, "elastic_constants_in_HSE06_GPa": {"C11": 416, "C12": 140, "C44": 259}, "band_gap_eV": {"HSE06": 2.22, "DD-r²SCAN": 2.6, "r²SCAN": 1.72}, "gap_under_pressure_meV_per_GPa": {"HSE06": -2.6, "DD-r²SCAN": -1.9, "r²SCAN": -2.8, "G₀W₀": -0.7}, "dipole_to_add_per_unit_charge_for_the_conduction_band_in_HSE06_eV": [-0.6, -0.6, -0.6, 0.0, 0.0, 0.0]}, "states": [{"charge": 2, "net_spin_μB": 0, "structure_in_HSE06": {"point_group_within_0.04_Å": "-43m", "in_words": "One S has 4 Si at 2.18 Å, and lies on a site of C, which in the perfect crystal has 4 neighbours at a mean 1.88 Å. The host's other largest moves are Si by 0.30 Å, Si by 0.30 Å and Si by 0.30 Å.", "nearest_atoms_Å": ["S 0.00 0.00 0.00", "Si 1.26 1.26 -1.26", "Si 1.26 -1.26 1.26", "Si -1.26 1.26 1.26", "Si -1.26 -1.26 -1.26"]}, "Bader_charges_and_volumes_in_HSE06": "S -1.63 e and 19.7 Å³; the perfect host's C -2.86 e and 16.3 Å³; the perfect host's Si +2.86 e and 4.3 Å³", "elastic_dipole_eV": {"HSE06": [13.7, 13.7, 13.7, 0.0, 0.0, 0.0], "DD-r²SCAN": [13.9, 13.9, 13.9, 0.0, 0.0, 0.0], "r²SCAN": [13.9, 13.9, 13.9, 0.0, 0.0, 0.0]}, "relaxation_volume_Å3": {"HSE06": 9.4, "DD-r²SCAN": 9.5, "r²SCAN": 9.8}, "relaxation_volume_with_the_Fermi_level_at_the_conduction_band_Å3": {"HSE06": 8.6, "DD-r²SCAN": 8.9, "r²SCAN": 8.9}, "slopes_of_the_formation_energy": {"meV_per_%_of_biaxial_strain": {"(0 0 1)": {"HSE06": -181, "DD-r²SCAN": -187, "r²SCAN": -188}}, "meV_per_%_of_strain_under_uniaxial_stress": {"[1 1 0]": {"HSE06": -96, "DD-r²SCAN": -99, "r²SCAN": -100}}}}], "agreement_of_the_methods": "Each of the defect's volumes and slopes has 3 methods. Of the 4 that aren't close to zero, they agree on every sign, and their range is a median 4% of the largest size.", "series_in_HSE06": {"hydrostatic_pressure": {"volume_change_%": [-1.5, 0.0, 1.5], "pressure_GPa": [3.59, 0.0, -3.38], "band_gap_eV": [2.214, 2.224, 2.232], "charge_+2": {"change_in_formation_energy_meV": [208, 0, -202], "the_same_at_the_conduction_band_meV": [189, 0, -185], "mean_distance_from_S_to_its_4_nearest_Si_Å": [2.172, 2.183, 2.193]}}, "biaxial_strain_on_(0 0 1)": {"strain_%": [-2.0, -1.0, 0.0, 1.0, 2.0], "stress_GPa": [-9.89, -4.78, 0.0, 4.47, 8.65], "volume_change_per_unit_strain": 1.33, "band_gap_eV": [2.02, 2.123, 2.224, 2.052, 1.89], "rise_of_the_valence_top_beyond_its_mean_slope_meV": [89, 42, 0, 77, 153], "what_spin–orbit_coupling_would_add_to_that_rise_meV": [-1, -1, 0, -5, -6], "charge_+2": {"change_in_formation_energy_meV": [537, 264, 0, -28, -61], "the_same_at_the_conduction_band_meV": [130, 63, 0, -371, -729], "mean_distance_from_S_to_its_4_nearest_Si_Å": [2.165, 2.173, 2.183, 2.192, 2.202]}}, "uniaxial_stress_along_[1 1 0]": {"strain_%": [-1.0, 0.0, 1.0], "stress_GPa": [-5.02, 0.0, 4.76], "volume_change_per_unit_strain": 0.7, "band_gap_eV": [2.122, 2.224, 2.128], "rise_of_the_valence_top_beyond_its_mean_slope_meV": [70, 0, 40], "what_spin–orbit_coupling_would_add_to_that_rise_meV": [-6, 0, -4], "charge_+2": {"change_in_formation_energy_meV": [235, 0, -16], "the_same_at_the_conduction_band_meV": [32, 0, -207], "mean_distance_from_S_to_its_4_nearest_Si_Å": [2.178, 2.183, 2.188]}}}, "run_times": ["HSE06 relaxation and search for lower states of the perfect supercell, in the DFT code (256 atoms): 32 s on one H200.", "HSE06 relaxation and search for lower states, in the DFT code (256 atoms): 32 s on one H100.", "HSE06 relaxations and searches for lower states under strain of the perfect supercell, in the DFT code, 2 runs (256 atoms): 46 to 71 s each on one H200.", "HSE06 relaxations and searches for lower states under strain of the perfect supercell, in the DFT code (256 atoms): 48 s on one H100.", "HSE06 relaxations and searches for lower states under strain, in the DFT code (256 atoms): 175 s on one H100.", "DD-r²SCAN relaxation and search for lower states of the perfect supercell, in the DFT code (256 atoms): 35 s on one H200.", "DD-r²SCAN relaxation and search for lower states, in the DFT code (256 atoms): 37 s on one H100.", "r²SCAN relaxation and search for lower states of the perfect supercell, in the DFT code (256 atoms): 128 s on 8 vCPUs (AMD EPYC).", "r²SCAN relaxation and search for lower states, in the DFT code (256 atoms): 134 s on 8 vCPUs (AMD EPYC)."]}